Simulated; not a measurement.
{"material": "Fm-3m CaF₂(111) on I-42d MgSiAs₂(110)", "family": "junctions of semiconductors and insulators", "design": {"substrate": "MgSiAs2", "film": "CaF2", "fit": 1}, "method": "One abrupt interface between two stoichiometric slabs in vacuum, at 0 K, with the film strained to the substrate. Indices are on the axes of each space group's standard setting. Each crystal was relaxed beforehand in r²SCAN+rVV10 in VASP. The learned potential PET-MAD ranked its faces and endings, and with D3 chose the arrangement, and but for magnetic metals and some other magnets set the film's thinning and inner displacements and each slab's far face, which DFT holds as they are. r²SCAN+rVV10 in our DFT code (PAW, 480 eV, dipole correction) relaxed up to 6 Å on each side of the interface, and the same atoms of each slab alone, for up to three pairs of endings. The values are those of the pair with the highest work of separation less the cost of its two cuts, which is the potential's less what the bare slabs gain in DFT. Band edges are those of the unstrained bulk crystals in HSE06, plus any spin–orbit shift from r²SCAN in VASP, lined up by the atoms' potentials in each slab's middle, and followed to the interface along any field there.", "check_against_measurements": {"summary": "The valence offsets were compared with published measurements on 103 pairs, whatever face was measured, and the conduction offsets on 40, many of them derived from measured gaps. They were 0.91 and 0.93 eV off (root mean square). Half of the valence offsets were within 0.38 eV, but 19 missed by over 1 eV, and the worst by 3.9 eV. Sorted afterwards, those with a face that is said to be made neutral by a partly filled plane, or with a warning of a field, did no better than predicting no change, and those with a gap of over 6 eV were about 1.2 eV off. The work and the dipole are unchecked. About a fifth of the library was added after this comparison: most of its magnets, ordered alloys and semimetals, every crystal of over 24 atoms, and those with Pr, Nd or a noble gas.", "properties": {"valence offset": {"bar": "missed, with a mean error in a change of 0.92 eV, against a bar of 0.35 and 1.76 for predicting no change", "least_change_taken_as_resolved": "0.95 eV"}, "conduction offset": {"bar": "missed, with a mean error in a change of 0.70 eV, against a bar of 0.35 and 1.42 for predicting no change", "least_change_taken_as_resolved": "0.95 eV"}}}, "known_limit": "Our DFT code often warns that a k-mesh, which is shifted off Γ, lacks the crystal's symmetry. For 107 bulk crystals with that warning, the HSE06 gaps were within 0.1 eV of VASP's. Its effect on the slabs is untested.", "warnings": ["Nothing tests how far the two crystals would react in time, or whether this interface could be grown. Other faces, endings or oxygen contents can give very different values."], "caution": "Some of these results are doubtful; see the notes after them.", "substrate": {"formula": "MgSiAs2", "space_group": "I-42d", "lattice_lengths_A": [5.901, 5.901, 10.67], "face": "(110)", "cells_in_the_ending": 1, "outer_planes_before_relaxing": "MgSiAs, As at 0.3 Å, MgSiAs at 2.2 Å, As at 2.4 Å", "on_the_relaxed_bare_face": "each element's outermost atom lies at a depth of 0.0 Å for As, 0.8 Å for Mg and 0.9 Å for Si", "hse06_gap_eV": 1.76, "r2scan_rvv10_gap_without_spin_orbit_coupling_eV": 1.47, "spin_orbit_coupling_included": true, "bare_ionisation_energy_eV": 5.51, "bare_electron_affinity_eV": 3.75}, "film": {"formula": "CaF2", "space_group": "Fm-3m", "lattice_lengths_A": [5.427, 5.427, 5.427], "face": "(111)", "cells_in_the_ending": 1, "outer_planes_before_relaxing": "F, Ca at 0.8 Å, F at 1.6 Å", "on_the_relaxed_bare_face": "each element's outermost atom lies at a depth of 0.0 Å for F and 0.8 Å for Ca", "note": "The lattice lengths are the unstrained crystal's, and the bare levels the strained film's.", "hse06_gap_eV": 9.49, "r2scan_rvv10_gap_without_spin_orbit_coupling_eV": 7.94, "spin_orbit_coupling_included": false, "bare_ionisation_energy_eV": 9.72, "bare_electron_affinity_eV": 0.22}, "fit": "7 cells of CaF₂(111) on 2 of MgSiAs₂(110), with [1-21] along [1-11], in 89.0 Å² and 214 atoms; the film is strained by +1.9% and −2.2% in the plane and +0.3% along its normal", "values": {"valence_offset_eV": -5.69, "conduction_offset_eV": 2.04, "work_of_separation_J_per_m2": 0.56, "shortest_distance_across_A": 1.69, "interface_dipole_eV": -1.49, "alignment": "straddling (type I), with the lower conduction edge in MgSiAs₂ and the higher valence edge in MgSiAs₂"}, "standard_errors": {}, "definitions": {"valence_offset_eV": "The film's valence edge less the substrate's.", "conduction_offset_eV": "The film's conduction edge less the substrate's.", "work_of_separation_J_per_m2": "The energy to part the interface into two relaxed slabs, with the film still strained.", "shortest_distance_across_A": "The shortest distance between an atom of the substrate and one of the film.", "interface_dipole_eV": "How far joining raises the film's levels against the substrate's, from where a common vacuum level puts them."}, "search": ["the learned potential PET-MAD, with D3's dispersion, relaxed 32 placings, and has a work of separation of 0.74 J/m² for this one", "MgSiAs₂ ends, before relaxing and in one cell of its face, in MgSiAs, As at 0.3 Å, MgSiAs at 2.2 Å, As at 2.4 Å", "CaF₂ ends, before relaxing and in one cell of its face, in F, Ca at 0.8 Å, F at 1.6 Å"], "other_endings": [], "bonding": "shortest distance across 1.69 Å (F–Si, the film's atom first); contacts within 1.17 times their covalent radii and 0.7 Å of both atoms' shortest: F–Si 1.1 per nm² at 1.69 Å, F–Mg 2.2 per nm² at 1.93 Å, Ca–As 4.5 per nm² at 2.94–3.42 Å", "structure": {"cell_A": [[6.773, 0.0, 0.0], [-3.263, 13.147, 0.0], [0.0, 0.0, 56.0]], "symbols": "As Mg Si As As Mg Si As As Mg Si As As Mg Si As As Mg Si As As Mg Si As As Mg Si As As Mg Si As As Mg Si As As Mg Si As As Mg Si As As Mg Si As As Mg Si As As Mg Si As As Mg Si As As Mg Si As As Mg Si As As Mg Si As As Mg Si As As Mg Si As As Mg Si As As Mg Si As F Ca F F Ca F F Ca F F Ca F F Ca F F Ca F F Ca F F Ca F F Ca F F Ca F F Ca F F Ca F F Ca F F Ca F F Ca F F Ca F F Ca F F Ca F F Ca F F Ca F F Ca F F Ca F F Ca F F Ca F F Ca F F Ca F F Ca F F Ca F F Ca F F Ca F F Ca F F Ca F F Ca F F Ca F F Ca F F Ca F F Ca F F Ca F F Ca F F Ca F F Ca F F Ca F", "substrate_atoms": 88, "positions_from_the_learned_potential_A": [[2.39, 0.63, 7.49], [2.84, 3.06, 8.27], [-2.77, 13.02, 8.37], [5.25, 4.17, 7.92], [5.78, 0.91, 9.82], [3.32, 0.01, 9.91], [-0.79, 3.27, 9.98], [1.44, 4.01, 10.21], [4.84, 3.98, 11.94], [3.49, 13.14, 12.1], [2.59, 3.29, 12.12], [2.43, 0.93, 12.23], [1.61, 4.23, 14.03], [-0.82, 3.29, 14.18], [3.39, -0.0, 14.18], [5.63, 0.7, 14.33], [2.24, 0.7, 16.12], [2.57, 3.29, 16.27], [0.0, 0.0, 16.27], [5.0, 4.23, 16.42], [5.81, 0.94, 18.2], [1.75, 6.57, 18.35], [-0.82, 3.29, 18.35], [1.43, 3.99, 18.51], [4.81, 3.99, 20.29], [0.0, 0.0, 20.44], [2.57, 3.29, 20.44], [2.43, 0.94, 20.59], [1.61, 4.23, 22.38], [-0.82, 3.29, 22.53], [3.39, -0.0, 22.53], [5.63, 0.7, 22.68], [2.26, 0.68, 24.48], [2.64, 3.26, 24.57], [-0.0, 0.0, 24.63], [5.06, 4.22, 24.75], [5.82, 0.94, 26.55], [1.67, 6.59, 26.76], [-0.72, 3.28, 26.69], [1.52, 4.01, 26.75], [5.0, 3.88, 28.68], [0.06, 0.02, 28.83], [2.75, 3.15, 28.55], [2.51, 0.96, 29.11], [0.76, 7.2, 7.49], [1.21, 9.64, 8.27], [-1.13, 6.44, 8.37], [3.62, 10.74, 7.92], [4.15, 7.48, 9.82], [1.69, 6.58, 9.91], [-2.43, 9.84, 9.98], [-0.2, 10.58, 10.21], [3.21, 10.55, 11.94], [5.12, 6.57, 12.1], [0.96, 9.86, 12.12], [0.8, 7.51, 12.23], [-0.02, 10.8, 14.03], [-2.45, 9.86, 14.18], [1.75, 6.57, 14.18], [4.0, 7.28, 14.33], [0.61, 7.28, 16.12], [0.94, 9.86, 16.27], [-1.63, 6.57, 16.27], [3.37, 10.8, 16.42], [4.18, 7.51, 18.2], [0.12, 13.15, 18.35], [-2.45, 9.86, 18.35], [-0.2, 10.56, 18.51], [3.18, 10.56, 20.29], [-1.63, 6.57, 20.44], [0.94, 9.86, 20.44], [0.8, 7.51, 20.59], [-0.02, 10.8, 22.38], [-2.45, 9.86, 22.53], [1.75, 6.57, 22.53], [4.0, 7.28, 22.68], [0.6, 7.31, 24.46], [0.94, 9.89, 24.61], [5.14, 6.56, 24.61], [3.38, 10.8, 24.75], [4.14, 7.51, 26.51], [3.34, 0.12, 26.84], [-2.44, 9.85, 26.68], [-0.2, 10.63, 26.86], [3.26, 10.41, 28.69], [5.09, 6.57, 28.75], [1.17, 9.44, 28.28], [0.82, 7.42, 29.14], [-0.79, 9.86, 48.51], [-1.93, 7.98, 47.7], [3.72, 9.86, 46.9], [-1.89, 7.97, 45.36], [3.77, 9.85, 44.57], [-0.76, 9.85, 43.78], [3.8, 9.84, 42.21], [-0.73, 9.84, 41.42], [-1.89, 7.97, 40.63], [-0.71, 9.84, 39.07], [-1.87, 7.96, 38.28], [3.78, 9.84, 37.49], [-1.84, 7.94, 35.84], [3.79, 9.8, 35.15], [-0.69, 9.96, 34.31], [3.99, 9.56, 32.56], [-0.58, 10.08, 32.06], [4.41, 7.07, 30.46], [-0.83, 6.1, 48.51], [4.81, 4.22, 47.7], [3.69, 6.1, 46.9], [4.85, 4.21, 45.36], [3.74, 6.09, 44.57], [-0.79, 6.1, 43.78], [3.77, 6.08, 42.21], [-0.76, 6.08, 41.42], [4.85, 4.21, 40.63], [-0.75, 6.08, 39.07], [4.86, 4.21, 38.28], [3.74, 6.09, 37.49], [4.88, 4.21, 35.89], [3.74, 6.09, 35.16], [-0.65, 6.0, 34.28], [3.84, 6.21, 32.86], [-0.81, 6.23, 32.02], [5.23, 4.18, 31.84], [2.58, 7.98, 48.51], [1.44, 6.1, 47.7], [0.32, 7.98, 46.9], [1.48, 6.09, 45.36], [0.37, 7.97, 44.57], [2.61, 7.97, 43.78], [0.4, 7.96, 42.21], [2.64, 7.96, 41.42], [1.48, 6.09, 40.63], [2.66, 7.96, 39.07], [1.5, 6.08, 38.28], [0.37, 7.97, 37.49], [1.54, 6.07, 35.9], [0.4, 7.97, 35.14], [2.55, 8.0, 34.27], [0.21, 8.08, 32.71], [2.5, 7.83, 31.89], [1.37, 5.77, 31.97], [5.91, 2.34, 48.51], [4.78, 0.47, 47.7], [3.65, 2.35, 46.9], [4.82, 0.46, 45.36], [3.7, 2.34, 44.57], [5.95, 2.34, 43.78], [3.73, 2.33, 42.21], [5.98, 2.33, 41.42], [4.82, 0.45, 40.63], [5.99, 2.33, 39.07], [4.83, 0.45, 38.28], [3.71, 2.33, 37.49], [4.89, 0.45, 35.86], [3.75, 2.32, 35.14], [6.05, 2.42, 34.25], [3.87, 2.08, 32.68], [5.97, 2.12, 31.89], [5.89, 0.27, 30.48], [2.54, 4.22, 48.51], [1.41, 2.34, 47.7], [0.28, 4.22, 46.9], [1.45, 2.33, 45.36], [0.33, 4.21, 44.57], [2.58, 4.22, 43.78], [0.36, 4.2, 42.21], [2.61, 4.21, 41.42], [1.45, 2.33, 40.63], [2.62, 4.2, 39.07], [1.46, 2.33, 38.28], [0.34, 4.21, 37.49], [1.5, 2.33, 35.92], [0.37, 4.19, 35.22], [2.6, 4.17, 34.29], [1.33, 2.61, 32.03], [2.93, 4.19, 32.05], [2.23, 4.1, 29.83], [2.61, 11.73, 48.51], [1.48, 9.86, 47.7], [0.35, 11.74, 46.9], [1.52, 9.85, 45.36], [0.4, 11.73, 44.57], [2.65, 11.73, 43.78], [0.43, 11.72, 42.21], [2.68, 11.72, 41.42], [1.52, 9.84, 40.63], [2.69, 11.72, 39.07], [1.53, 9.84, 38.28], [0.41, 11.72, 37.49], [1.54, 9.83, 35.92], [0.45, 11.74, 35.17], [2.7, 11.58, 34.29], [0.58, 11.98, 32.66], [2.83, 11.56, 31.98], [1.53, 9.88, 31.31], [2.51, 0.47, 48.51], [-1.89, 11.73, 47.7], [0.25, 0.47, 46.9], [-1.85, 11.73, 45.36], [0.3, 0.46, 44.57], [2.54, 0.46, 43.78], [0.33, 0.45, 42.21], [2.57, 0.45, 41.42], [-1.85, 11.72, 40.63], [2.58, 0.45, 39.07], [-1.84, 11.72, 38.28], [0.3, 0.45, 37.49], [-1.83, 11.7, 35.91], [0.33, 0.45, 35.18], [2.54, 0.45, 34.38], [0.22, 0.32, 32.87], [2.36, 0.52, 32.07], [-1.79, 11.74, 31.23]], "relaxed_positions_A": [[2.39, 0.63, 7.49], [2.84, 3.06, 8.27], [-2.77, 13.02, 8.37], [5.25, 4.17, 7.92], [5.78, 0.91, 9.82], [3.32, 0.01, 9.91], [-0.79, 3.27, 9.98], [1.44, 4.01, 10.21], [4.84, 3.98, 11.94], [3.49, 13.14, 12.1], [2.59, 3.29, 12.12], [2.43, 0.93, 12.23], [1.61, 4.23, 14.03], [-0.82, 3.29, 14.18], [3.39, 0.0, 14.18], [5.63, 0.7, 14.33], [2.24, 0.7, 16.12], [2.57, 3.29, 16.27], [0.0, 0.0, 16.27], [5.0, 4.23, 16.42], [5.81, 0.94, 18.2], [1.75, 6.57, 18.35], [-0.82, 3.29, 18.35], [1.43, 3.99, 18.51], [4.81, 3.99, 20.29], [0.0, 0.0, 20.44], [2.57, 3.29, 20.44], [2.43, 0.94, 20.59], [1.61, 4.23, 22.38], [-0.82, 3.29, 22.53], [3.39, 0.0, 22.53], [5.63, 0.7, 22.68], [2.26, 0.68, 24.49], [2.62, 3.27, 24.58], [0.0, 0.01, 24.62], [5.05, 4.2, 24.79], [5.82, 0.94, 26.55], [1.66, 6.61, 26.76], [-0.74, 3.28, 26.75], [1.5, 4.03, 26.79], [4.98, 3.86, 28.76], [0.06, -0.05, 28.75], [2.71, 3.14, 28.58], [2.48, 0.94, 29.11], [0.76, 7.2, 7.49], [1.21, 9.64, 8.27], [-1.13, 6.44, 8.37], [3.62, 10.74, 7.92], [4.15, 7.48, 9.82], [1.69, 6.58, 9.91], [-2.43, 9.84, 9.98], [-0.2, 10.58, 10.21], [3.21, 10.55, 11.94], [5.12, 6.57, 12.1], [0.96, 9.86, 12.12], [0.8, 7.51, 12.23], [-0.02, 10.8, 14.03], [-2.45, 9.86, 14.18], [1.75, 6.57, 14.18], [4.0, 7.28, 14.33], [0.61, 7.28, 16.12], [0.94, 9.86, 16.27], [-1.63, 6.57, 16.27], [3.37, 10.8, 16.42], [4.18, 7.51, 18.2], [0.12, 13.15, 18.35], [-2.45, 9.86, 18.35], [-0.2, 10.56, 18.51], [3.18, 10.56, 20.29], [-1.63, 6.57, 20.44], [0.94, 9.86, 20.44], [0.8, 7.51, 20.59], [-0.02, 10.8, 22.38], [-2.45, 9.86, 22.53], [1.75, 6.57, 22.53], [4.0, 7.28, 22.68], [0.59, 7.3, 24.47], [0.95, 9.89, 24.61], [5.14, 6.54, 24.6], [3.38, 10.81, 24.77], [4.13, 7.51, 26.49], [3.35, 0.11, 26.83], [-2.43, 9.84, 26.69], [-0.19, 10.61, 26.91], [3.3, 10.34, 28.73], [5.08, 6.58, 28.7], [1.18, 9.43, 28.32], [0.82, 7.4, 29.18], [-0.77, 9.83, 48.41], [-1.9, 7.96, 47.6], [3.74, 9.84, 46.8], [-1.86, 7.95, 45.26], [3.79, 9.83, 44.47], [-0.73, 9.83, 43.68], [3.82, 9.82, 42.11], [-0.7, 9.82, 41.32], [-1.86, 7.94, 40.53], [-0.69, 9.82, 38.97], [-1.85, 7.94, 38.18], [3.8, 9.82, 37.39], [-1.81, 7.92, 35.79], [3.83, 9.77, 35.02], [-0.66, 9.93, 34.24], [4.02, 9.53, 32.58], [-0.57, 10.01, 31.95], [4.43, 7.05, 30.46], [-0.8, 6.08, 48.41], [4.83, 4.2, 47.6], [3.71, 6.08, 46.8], [4.87, 4.19, 45.26], [3.76, 6.07, 44.47], [-0.77, 6.07, 43.68], [3.79, 6.06, 42.11], [-0.74, 6.06, 41.32], [4.87, 4.19, 40.53], [-0.73, 6.06, 38.97], [4.89, 4.18, 38.18], [3.76, 6.06, 37.39], [4.91, 4.18, 35.85], [3.79, 6.06, 35.05], [-0.64, 5.99, 34.25], [3.9, 6.2, 32.8], [-0.75, 6.19, 31.93], [5.31, 4.14, 32.03], [2.6, 7.96, 48.41], [1.46, 6.08, 47.6], [0.34, 7.96, 46.8], [1.5, 6.07, 45.26], [0.39, 7.95, 44.47], [2.64, 7.95, 43.68], [0.42, 7.94, 42.11], [2.66, 7.94, 41.32], [1.51, 6.06, 40.53], [2.68, 7.94, 38.97], [1.52, 6.06, 38.18], [0.39, 7.94, 37.39], [1.57, 6.04, 35.84], [0.42, 7.94, 35.03], [2.58, 7.95, 34.23], [0.2, 8.03, 32.68], [2.56, 7.8, 31.81], [1.42, 5.74, 32.07], [5.93, 2.32, 48.41], [4.8, 0.44, 47.6], [3.67, 2.32, 46.8], [4.84, 0.43, 45.26], [3.72, 2.31, 44.47], [5.97, 2.32, 43.68], [3.75, 2.3, 42.11], [6.0, 2.3, 41.32], [4.84, 0.43, 40.53], [6.01, 2.3, 38.97], [4.85, 0.43, 38.18], [3.73, 2.31, 37.39], [4.9, 0.42, 35.82], [3.81, 2.29, 35.03], [6.05, 2.36, 34.25], [3.94, 2.02, 32.61], [6.03, 2.1, 31.7], [5.89, 0.2, 30.42], [2.57, 4.2, 48.41], [1.43, 2.32, 47.6], [0.3, 4.2, 46.8], [1.47, 2.31, 45.26], [0.35, 4.19, 44.47], [2.6, 4.2, 43.68], [0.38, 4.18, 42.11], [2.63, 4.18, 41.32], [1.47, 2.31, 40.53], [2.64, 4.18, 38.97], [1.48, 2.3, 38.18], [0.36, 4.19, 37.39], [1.53, 2.31, 35.86], [0.41, 4.15, 35.08], [2.67, 4.14, 34.25], [1.36, 2.62, 32.16], [2.99, 4.16, 32.01], [2.15, 4.06, 29.88], [2.64, 11.71, 48.41], [1.5, 9.83, 47.6], [0.38, 11.71, 46.8], [1.54, 9.82, 45.26], [0.42, 11.7, 44.47], [2.67, 11.71, 43.68], [0.45, 11.69, 42.11], [2.7, 11.7, 41.32], [1.54, 9.82, 40.53], [2.71, 11.69, 38.97], [1.55, 9.82, 38.18], [0.43, 11.7, 37.39], [1.57, 9.81, 35.85], [0.49, 11.72, 35.05], [2.73, 11.57, 34.23], [0.59, 11.95, 32.63], [2.83, 11.56, 31.9], [1.58, 9.82, 31.4], [2.53, 0.44, 48.41], [-1.87, 11.71, 47.6], [0.27, 0.44, 46.8], [-1.83, 11.7, 45.26], [0.32, 0.44, 44.47], [2.57, 0.44, 43.68], [0.35, 0.42, 42.11], [2.59, 0.43, 41.32], [-1.83, 11.7, 40.53], [2.61, 0.42, 38.97], [-1.82, 11.7, 38.18], [0.32, 0.43, 37.39], [-1.8, 11.68, 35.84], [0.34, 0.43, 35.07], [2.56, 0.44, 34.33], [0.22, 0.33, 32.8], [2.38, 0.51, 32.03], [-1.77, 11.72, 31.28]], "largest_force_eV_per_A": 0.077}, "notes_on_the_results": {"warnings": ["The joined cell has rearranged, moving an atom of F in CaF₂ by 2.2 Å, and another search could end elsewhere.", "The crystals have begun to react or mix, and the values include that. These atoms have lost at least half of their shortest bonds to their own crystal, and are bonded to the other: 1 F of CaF₂ (from Ca to Si)."]}, "run_times": ["structure search with the learned potential PET-MAD and D3 (214 atoms): 498 s on 16 vCPUs (AMD EPYC).", "r²SCAN+rVV10 potentials and edges of a bulk crystal in our DFT code, 2 runs (3 to 8 atoms): 9 to 14 s each on 16 vCPUs (Intel Xeon).", "HSE06 band edges of a bulk crystal in our DFT code, 2 runs (3 to 8 atoms): 5 to 16 s each on 16 vCPUs (AMD EPYC, Intel Xeon).", "r²SCAN+rVV10 relaxation of a slab in our DFT code, 3 runs (88 to 214 atoms): 155 to 2,565 s each on 16 vCPUs (Intel Xeon).", "r²SCAN+rVV10 single point of a slab in our DFT code, 3 runs (88 to 214 atoms): 71 to 342 s each on 16 vCPUs (Intel Xeon)."]}